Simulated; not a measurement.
{"material": "Fm-3m KBr(100) on Fm-3m Mg₂Si(110)", "family": "junctions of semiconductors and insulators", "design": {"substrate": "Mg2Si", "film": "KBr", "fit": 1}, "method": "One abrupt interface between two stoichiometric slabs in vacuum, at 0 K, with the film strained to the substrate. Indices are on the axes of each space group's standard setting. Each crystal was relaxed beforehand in r²SCAN+rVV10 in VASP. The learned potential PET-MAD ranked its faces and endings, and with D3 chose the arrangement, and but for magnetic metals and some other magnets set the film's thinning and inner displacements and each slab's far face, which DFT holds as they are. r²SCAN+rVV10 in our DFT code (PAW, 480 eV, dipole correction) relaxed up to 6 Å on each side of the interface, and the same atoms of each slab alone, for up to three pairs of endings. The values are those of the pair with the highest work of separation less the cost of its two cuts, which is the potential's less what the bare slabs gain in DFT. Band edges are those of the unstrained bulk crystals in HSE06, plus any spin–orbit shift from r²SCAN in VASP, lined up by the atoms' potentials in each slab's middle, and followed to the interface along any field there.", "check_against_measurements": {"summary": "The valence offsets were compared with published measurements on 103 pairs, whatever face was measured, and the conduction offsets on 40, many of them derived from measured gaps. They were 0.91 and 0.93 eV off (root mean square). Half of the valence offsets were within 0.38 eV, but 19 missed by over 1 eV, and the worst by 3.9 eV. Sorted afterwards, those with a face that is said to be made neutral by a partly filled plane, or with a warning of a field, did no better than predicting no change, and those with a gap of over 6 eV were about 1.2 eV off. The work and the dipole are unchecked. About a fifth of the library was added after this comparison: most of its magnets, ordered alloys and semimetals, every crystal of over 24 atoms, and those with Pr, Nd or a noble gas.", "properties": {"valence offset": {"bar": "missed, with a mean error in a change of 0.92 eV, against a bar of 0.35 and 1.76 for predicting no change", "least_change_taken_as_resolved": "0.95 eV"}, "conduction offset": {"bar": "missed, with a mean error in a change of 0.70 eV, against a bar of 0.35 and 1.42 for predicting no change", "least_change_taken_as_resolved": "0.95 eV"}}}, "known_limit": "Our DFT code often warns that a k-mesh, which is shifted off Γ, lacks the crystal's symmetry. For 107 bulk crystals with that warning, the HSE06 gaps were within 0.1 eV of VASP's. Its effect on the slabs is untested.", "warnings": ["Nothing tests how far the two crystals would react in time, or whether this interface could be grown. Other faces, endings or oxygen contents can give very different values."], "caution": "Some of these results are doubtful; see the notes after them.", "substrate": {"formula": "Mg2Si", "space_group": "Fm-3m", "lattice_lengths_A": [6.322, 6.322, 6.322], "face": "(110)", "cells_in_the_ending": 1, "outer_planes_before_relaxing": "Mg₂Si, Mg₂Si at 2.2 Å", "on_the_relaxed_bare_face": "each element's outermost atom lies at a depth of 0.0 Å for Si and 0.1 Å for Mg", "hse06_gap_eV": 0.54, "r2scan_rvv10_gap_without_spin_orbit_coupling_eV": 0.4, "spin_orbit_coupling_included": false, "bare_ionisation_energy_eV": 4.21, "bare_electron_affinity_eV": 3.67}, "film": {"formula": "KBr", "space_group": "Fm-3m", "lattice_lengths_A": [6.545, 6.545, 6.545], "face": "(100)", "cells_in_the_ending": 1, "outer_planes_before_relaxing": "KBr, KBr at 3.3 Å", "on_the_relaxed_bare_face": "each element's outermost atom lies at a depth of 0.0 Å for Br and 0.0 Å for K", "note": "The lattice lengths are the unstrained crystal's, and the bare levels the strained film's.", "hse06_gap_eV": 5.52, "r2scan_rvv10_gap_without_spin_orbit_coupling_eV": 5.05, "spin_orbit_coupling_included": true, "bare_ionisation_energy_eV": 6.51, "bare_electron_affinity_eV": 0.99}, "fit": "4 cells of KBr(100) on 3 of Mg₂Si(110), with [001] along [001], in 84.8 Å² and 138 atoms; the film is strained by +2.5% and −3.4% in the plane and +0.4% along its normal", "values": {"valence_offset_eV": -4.11, "conduction_offset_eV": 0.87, "work_of_separation_J_per_m2": 0.27, "shortest_distance_across_A": 2.69, "interface_dipole_eV": -1.81, "alignment": "straddling (type I), with the lower conduction edge in Mg₂Si and the higher valence edge in Mg₂Si"}, "standard_errors": {}, "definitions": {"valence_offset_eV": "The film's valence edge less the substrate's.", "conduction_offset_eV": "The film's conduction edge less the substrate's.", "work_of_separation_J_per_m2": "The energy to part the interface into two relaxed slabs, with the film still strained.", "shortest_distance_across_A": "The shortest distance between an atom of the substrate and one of the film.", "interface_dipole_eV": "How far joining raises the film's levels against the substrate's, from where a common vacuum level puts them."}, "search": ["the learned potential PET-MAD, with D3's dispersion, relaxed 32 placings, and has a work of separation of 0.41 J/m² for this one", "Mg₂Si ends, before relaxing and in one cell of its face, in Mg₂Si, Mg₂Si at 2.2 Å", "KBr ends, before relaxing and in one cell of its face, in KBr, KBr at 3.3 Å"], "other_endings": [], "bonding": "shortest distance across 2.69 Å (Br–Mg, the film's atom first); contacts within 1.17 times their covalent radii and 0.7 Å of both atoms' shortest: Br–Mg 2.4 per nm² at 2.69–2.84 Å, K–Si 1.2 per nm² at 3.36 Å, K–Mg 2.4 per nm² at 3.54 Å", "structure": {"cell_A": [[0.0, 6.322, 0.0], [-13.411, 0.0, 0.0], [0.0, 0.0, 53.76]], "symbols": "Mg Mg Si Mg Mg Si Mg Mg Si Mg Mg Si Mg Mg Si Mg Mg Si Mg Mg Si Mg Mg Si Mg Mg Si Mg Mg Si Mg Mg Si Mg Mg Si Mg Mg Si Mg Mg Si Mg Mg Si Mg Mg Si Mg Mg Si Mg Mg Si Mg Mg Si Mg Mg Si Mg Mg Si Mg Mg Si Mg Mg Si Mg Mg Si Mg Mg Si Mg Mg Si Mg Mg Si Mg Mg Si Mg Mg Si Mg Mg Si K Br K Br K Br K Br K Br K Br K Br K Br K Br K Br K Br K Br K Br K Br K Br K Br K Br K Br K Br K Br K Br K Br K Br K Br", "substrate_atoms": 90, "positions_from_the_learned_potential_A": [[-8.94, 4.61, 7.04], [-8.94, 1.7, 7.04], [-6.71, 3.16, 6.92], [-6.7, 1.61, 9.16], [-6.7, 4.72, 9.16], [-8.94, 0.0, 9.14], [-8.94, 4.74, 11.41], [-8.94, 1.58, 11.41], [-6.71, 3.16, 11.41], [-6.71, 1.58, 13.65], [-6.71, 4.74, 13.65], [-8.94, 0.0, 13.65], [-8.94, 4.74, 15.88], [-8.94, 1.58, 15.88], [-6.71, 3.16, 15.88], [-6.71, 1.58, 18.12], [-6.71, 4.74, 18.12], [-8.94, 0.0, 18.12], [-8.94, 4.74, 20.35], [-8.94, 1.58, 20.35], [-6.71, 3.16, 20.35], [-6.72, 1.57, 22.58], [-6.71, 4.75, 22.59], [-8.94, 6.32, 22.54], [-8.96, 4.78, 24.83], [-8.94, 1.54, 24.83], [-6.72, 3.17, 24.81], [-6.72, 1.49, 26.94], [-6.7, 4.81, 26.9], [-8.94, 6.32, 27.08], [-4.47, 4.61, 7.04], [-4.47, 1.7, 7.04], [-2.24, 3.16, 6.92], [-2.23, 1.61, 9.16], [-2.23, 4.72, 9.16], [-4.47, 0.0, 9.14], [-4.47, 4.74, 11.41], [-4.47, 1.58, 11.41], [-2.24, 3.16, 11.41], [-2.24, 1.58, 13.65], [-2.24, 4.74, 13.65], [-4.47, 0.0, 13.65], [-4.47, 4.74, 15.88], [-4.47, 1.58, 15.88], [-2.24, 3.16, 15.88], [-2.24, 1.58, 18.12], [-2.24, 4.74, 18.12], [-4.47, 0.0, 18.12], [-4.47, 4.74, 20.35], [-4.47, 1.58, 20.35], [-2.24, 3.16, 20.35], [-2.24, 1.57, 22.6], [-2.24, 4.75, 22.58], [-4.47, 6.32, 22.55], [-4.44, 4.78, 24.85], [-4.53, 1.58, 24.79], [-2.25, 3.18, 24.84], [-2.23, 1.3, 26.63], [-2.24, 4.76, 27.25], [-4.49, 0.01, 27.06], [-0.0, 4.61, 7.04], [-0.0, 1.7, 7.04], [-11.18, 3.16, 6.92], [-11.17, 1.61, 9.16], [-11.17, 4.72, 9.16], [-13.41, 0.0, 9.14], [0.0, 4.74, 11.41], [0.0, 1.58, 11.41], [-11.18, 3.16, 11.41], [-11.18, 1.58, 13.65], [-11.18, 4.74, 13.65], [0.0, 0.0, 13.65], [0.0, 4.74, 15.88], [0.0, 1.58, 15.88], [-11.18, 3.16, 15.88], [-11.18, 1.58, 18.12], [-11.18, 4.74, 18.12], [0.0, 0.0, 18.12], [0.0, 4.74, 20.35], [0.0, 1.58, 20.35], [-11.18, 3.16, 20.35], [-11.16, 1.57, 22.58], [-11.18, 4.74, 22.59], [-0.0, 6.32, 22.55], [-0.03, 4.76, 24.84], [-13.36, 1.57, 24.78], [-11.17, 3.16, 24.81], [-11.21, 1.46, 26.95], [-11.19, 4.79, 26.99], [-0.03, 6.31, 27.0], [-6.13, 2.22, 46.82], [-2.77, 2.22, 46.84], [-6.11, 5.39, 43.56], [-6.13, 2.22, 43.55], [-6.13, 2.22, 40.27], [-9.48, 2.22, 40.27], [-6.13, 5.39, 36.98], [-6.13, 2.22, 36.98], [-6.11, 2.32, 33.82], [-2.78, 2.06, 33.39], [-6.54, 5.93, 30.15], [-6.3, 2.96, 29.18], [-12.83, 2.22, 46.82], [-9.48, 2.22, 46.84], [-12.82, 5.39, 43.56], [-12.84, 2.22, 43.55], [-12.83, 2.22, 40.27], [-2.78, 2.22, 40.27], [-12.83, 5.39, 36.98], [-12.83, 2.22, 36.98], [-12.79, 2.29, 33.81], [-9.43, 2.3, 33.69], [-12.71, 5.84, 30.24], [-11.87, 3.05, 28.95], [-9.48, 5.39, 46.82], [-6.13, 5.38, 46.84], [-9.47, 2.23, 43.56], [-9.49, 5.39, 43.55], [-9.48, 5.39, 40.27], [-12.83, 5.39, 40.27], [-9.48, 2.22, 36.98], [-9.48, 5.39, 36.98], [-9.49, 5.46, 33.9], [-6.04, 5.48, 33.4], [-9.21, 2.39, 30.36], [-9.58, 5.56, 30.87], [-2.77, 5.39, 46.82], [-12.83, 5.38, 46.84], [-2.76, 2.23, 43.56], [-2.78, 5.39, 43.55], [-2.78, 5.39, 40.27], [-6.13, 5.39, 40.27], [-2.78, 2.22, 36.98], [-2.78, 5.39, 36.98], [-2.74, 5.22, 33.65], [-12.88, 5.45, 33.56], [-3.21, 1.46, 30.04], [-2.33, 4.51, 30.01]], "relaxed_positions_A": [[-8.94, 4.61, 7.04], [-8.94, 1.7, 7.04], [-6.71, 3.16, 6.92], [-6.7, 1.61, 9.16], [-6.7, 4.72, 9.16], [-8.94, 0.0, 9.14], [-8.94, 4.74, 11.41], [-8.94, 1.58, 11.41], [-6.71, 3.16, 11.41], [-6.71, 1.58, 13.65], [-6.71, 4.74, 13.65], [-8.94, 0.0, 13.65], [-8.94, 4.74, 15.88], [-8.94, 1.58, 15.88], [-6.71, 3.16, 15.88], [-6.71, 1.58, 18.12], [-6.71, 4.74, 18.12], [-8.94, 0.0, 18.12], [-8.94, 4.74, 20.35], [-8.94, 1.58, 20.35], [-6.71, 3.16, 20.35], [-6.72, 1.58, 22.58], [-6.71, 4.76, 22.6], [-8.94, 6.32, 22.57], [-9.0, 4.78, 24.83], [-8.94, 1.56, 24.86], [-6.72, 3.17, 24.86], [-6.69, 1.58, 27.11], [-6.73, 4.99, 26.75], [-8.95, 6.36, 27.12], [-4.47, 4.61, 7.04], [-4.47, 1.7, 7.04], [-2.24, 3.16, 6.92], [-2.23, 1.61, 9.16], [-2.23, 4.72, 9.16], [-4.47, 0.0, 9.14], [-4.47, 4.74, 11.41], [-4.47, 1.58, 11.41], [-2.24, 3.16, 11.41], [-2.24, 1.58, 13.65], [-2.24, 4.74, 13.65], [-4.47, 0.0, 13.65], [-4.47, 4.74, 15.88], [-4.47, 1.58, 15.88], [-2.24, 3.16, 15.88], [-2.24, 1.58, 18.12], [-2.24, 4.74, 18.12], [-4.47, 0.0, 18.12], [-4.47, 4.74, 20.35], [-4.47, 1.58, 20.35], [-2.24, 3.16, 20.35], [-2.25, 1.57, 22.6], [-2.24, 4.75, 22.58], [-4.48, 6.32, 22.57], [-4.42, 4.78, 24.84], [-4.53, 1.57, 24.82], [-2.25, 3.18, 24.86], [-2.22, 1.33, 26.69], [-2.25, 4.78, 27.21], [-4.48, 0.02, 27.1], [-0.0, 4.61, 7.04], [-0.0, 1.7, 7.04], [-11.18, 3.16, 6.92], [-11.17, 1.61, 9.16], [-11.17, 4.72, 9.16], [-13.41, 0.0, 9.14], [0.0, 4.74, 11.41], [0.0, 1.58, 11.41], [-11.18, 3.16, 11.41], [-11.18, 1.58, 13.65], [-11.18, 4.74, 13.65], [0.0, 0.0, 13.65], [0.0, 4.74, 15.88], [0.0, 1.58, 15.88], [-11.18, 3.16, 15.88], [-11.18, 1.58, 18.12], [-11.18, 4.74, 18.12], [0.0, 0.0, 18.12], [0.0, 4.74, 20.35], [0.0, 1.58, 20.35], [-11.18, 3.16, 20.35], [-11.16, 1.58, 22.59], [-11.19, 4.74, 22.59], [-0.0, 6.32, 22.56], [-0.03, 4.75, 24.84], [-13.38, 1.57, 24.79], [-11.18, 3.17, 24.86], [-11.24, 1.47, 27.0], [-11.2, 4.79, 27.05], [-0.04, 6.29, 27.02], [-6.09, 2.25, 46.74], [-2.73, 2.25, 46.75], [-6.07, 5.42, 43.47], [-6.09, 2.25, 43.46], [-6.09, 2.25, 40.18], [-9.44, 2.25, 40.18], [-6.09, 5.41, 36.9], [-6.09, 2.25, 36.9], [-6.11, 2.31, 33.53], [-2.73, 2.06, 33.51], [-6.34, 5.61, 30.22], [-6.12, 2.48, 30.05], [-12.79, 2.25, 46.74], [-9.44, 2.25, 46.75], [-12.78, 5.42, 43.47], [-12.8, 2.25, 43.46], [-12.79, 2.25, 40.18], [-2.73, 2.25, 40.18], [-12.79, 5.41, 36.9], [-12.79, 2.25, 36.9], [-12.77, 2.34, 33.63], [-9.45, 2.31, 33.67], [-12.7, 5.87, 30.26], [-11.98, 2.98, 29.1], [-9.44, 5.41, 46.74], [-6.09, 5.41, 46.75], [-9.43, 2.25, 43.47], [-9.45, 5.41, 43.46], [-9.44, 5.41, 40.18], [-12.79, 5.41, 40.18], [-9.44, 2.25, 36.9], [-9.44, 5.41, 36.9], [-9.43, 5.47, 33.8], [-6.03, 5.47, 33.56], [-9.22, 2.35, 30.31], [-9.53, 5.54, 30.81], [-2.73, 5.41, 46.74], [-12.79, 5.41, 46.75], [-2.72, 2.25, 43.47], [-2.74, 5.41, 43.46], [-2.73, 5.41, 40.18], [-6.09, 5.41, 40.18], [-2.73, 2.25, 36.9], [-2.73, 5.41, 36.9], [-2.73, 5.22, 33.54], [-12.83, 5.49, 33.61], [-3.06, 1.59, 30.12], [-2.37, 4.7, 30.27]], "largest_force_eV_per_A": 0.031}, "notes_on_the_results": {"warnings": ["The joined cell has rearranged, moving an atom of Br in KBr by 1.6 Å, and another search could end elsewhere."]}, "run_times": ["structure search with the learned potential PET-MAD and D3 (138 atoms): 160 s on 16 vCPUs (AMD EPYC).", "r²SCAN+rVV10 potentials and edges of a bulk crystal in our DFT code, 2 runs (2 to 3 atoms): 4 to 5 s each on 16 vCPUs (AMD EPYC).", "HSE06 band edges of a bulk crystal in our DFT code, 2 runs (2 to 3 atoms): 7 to 13 s each on 16 vCPUs (AMD EPYC, Intel Xeon).", "r²SCAN+rVV10 relaxation of a slab in our DFT code, 3 runs (48 to 138 atoms): 59 to 594 s each on 16 vCPUs (AMD EPYC, Intel Xeon).", "r²SCAN+rVV10 single point of a slab in our DFT code, 3 runs (48 to 138 atoms): 31 to 132 s each on 16 vCPUs (AMD EPYC, Intel Xeon)."]}